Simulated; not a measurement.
{"formula": "Pt3SnSb5", "space_group": "P2/m", "property": "electric field gradients and quadrupole couplings", "method": {"name": "r²SCAN", "program": "dft", "known_error": "In our tests on 74 crystals, 83 quadrupole couplings of various elements lay typically 10% from the measured ones, and within 25% four times in five, though small ones can be far off."}, "notes": ["Spin–orbit coupling is left out, which can move the gradients at and beside Pt, Sn and Sb. In our tests it moved some heavy elements' by next to nothing, and Bi's in Bi₂Se₃ by over half."], "caution": "Some of these results are doubtful; see the notes after them.", "structure": {"cell": {"a": 6.569, "b": 4.035, "c": 16.104, "beta": 90.53}, "sites": [["Pt", "1a", 0, 0, 0], ["Pt", "1h", 0.5, 0.5, 0.5], ["Pt", "2m", 0.0033, 0, 0.6653], ["Pt", "2n", 0.5009, 0.5, 0.1648], ["Sn", "2m", 0.3617, 0, 0.2624], ["Sb", "2m", 0.3664, 0, 0.9304], ["Sb", "2m", 0.3716, 0, 0.5967], ["Sb", "2n", 0.1305, 0.5, 0.098], ["Sb", "2n", 0.1318, 0.5, 0.4294], ["Sb", "2n", 0.1352, 0.5, 0.7617]], "relaxed_in": "r²SCAN", "starting_structure": "a guess, made by putting other elements into another crystal's structure, and relaxing or resizing it with learned potentials"}, "values": {"sites": null}, "ground_state": {"method": "r²SCAN", "program": "dft", "energy_above_hull_meV_per_atom": 0, "magnetic_order": "none"}, "notes_on_the_results": {"notes": ["The gradients are for atoms at rest. Vzz is the tensor's principal value of largest size, in 10²¹ V/m², and η its asymmetry. A site's number counts its element's sites in the structure's order. None is given as a value, since a gradient at Pt didn't settle.", "At Pt1, Vzz = −3.61 towards a neighbouring Sb and η = 0.01. A coarser mesh of k-points changes it by 11%.", "The gradient at Pt2 didn't settle, since its Vzz of about +2.06 changes by 0.80 on a coarser mesh of k-points.", "At Pt3, Vzz = −6.47 along its bonds to Sb and Sn and η = 0.16. A coarser mesh of k-points changes it by 6%.", "At Pt4, Vzz = +8.83 along b and η = 0.35.", "By Löwdin's projections, Pt1's d orbitals hold 8.96 electrons, and dxy + dx²−y² − (dxz + dyz)/2 − dz² is +0.01, with z along the axis of Vzz; Pt3's d orbitals hold 8.96 electrons, and dxy + dx²−y² − (dxz + dyz)/2 − dz² is −0.03, with z along the axis of Vzz; Pt4's d orbitals hold 8.99 electrons, and dxy + dx²−y² − (dxz + dyz)/2 − dz² is −0.02, with z along the axis of Vzz. These counts move charge from anions to cations, so they compare only between sites with like neighbours, and to about 0.03 electron. A positive imbalance makes Vzz more positive, but uneven p orbitals, which aren't counted, often outweigh it.", "Vzz at other sites: Sn −10.6, Sb1 +6.98, Sb2 −7.23, Sb3 +7.95, Sb4 +9.20, Sb5 +11.3.", "At another element's site that isn't called unsure, a coarser mesh of k-points may change the gradient by up to a quarter, or by 0.04 × 10²¹ V/m² where it is small."]}, "run_times": {"this_property": ["r²SCAN single point with electric field gradients, 2 runs (18 atoms, 800 eV cutoff): 94 s (216 k-points) and 3.5 min (432 k-points) on 16 vCPUs (Intel Xeon).", "r²SCAN single point (18 atoms, 216 k-points): 46 s on 16 vCPUs (Intel Xeon).", "Together these used 94 vCPU-minutes."]}}